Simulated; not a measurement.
{"series": "Adsorption of HNMe2 on NHx-ended nitrides", "what_changes": "the nitride", "about": "These values are gathered from the members' own records, and the series may have further members that aren't given here. A pair of members is compared in the methods that have both. The methods disagree on it if two put it in opposite orders, each by more than any stated margin, and it's otherwise too close to tell if one is within that margin. Signs are counted likewise. A percentage is null where the mean size is within the margin. Agreement between methods doesn't show that they're right.", "quantities": [{"quantity": "adsorption energy, in eV", "methods_and_checks": ["Plane-wave PAW DFT, with one adsorbate in a periodic slab's cell. A learned potential proposed the poses, r²SCAN+rVV10 relaxed the best, and the other functionals took its lowest structure, which they relaxed again on metals and left as it was elsewhere, so another form may be lower in them. Each value is for the lowest structure found in which the adsorbate stays whole, counted from the clean slab and the free adsorbate, and is negative for binding. A member that reacted in every start, or in effect in its lowest structure, is missing. Reactions weren't searched for and no barrier was calculated, so a member with no remark on a lower product may be only metastable too. Members can also differ in their cell, as each one's coverage shows, and unlike surfaces in their slab's thickness and in how fully they're ended."], "members": [{"member": "AlN(0001), with NH₂ on three in four of the top Al atoms and NH₃ on the rest", "note": "1.0 per nm²; hydrogen-bonded; its class is unchecked against measurements", "r²SCAN+rVV10": -0.48, "rev-vdW-DF2": -0.43, "RPBE-D3": -0.43, "HSE06-D3": -0.45, "ωB97M-V": -0.49}, {"member": "β-Si₃N₄(0001) with 6.0 NH₂ and 6.0 NH per nm²", "note": "0.7 per nm²; hydrogen-bonded; its class is unchecked against measurements", "r²SCAN+rVV10": -0.41, "rev-vdW-DF2": -0.35, "RPBE-D3": -0.43, "HSE06-D3": -0.41, "ωB97M-V": -0.41}, {"member": "TiN(111), with a full layer of NH in the places of the next N", "note": "1.1 per nm²; no bond to the surface; its class is unchecked against measurements", "r²SCAN+rVV10": -0.43, "rev-vdW-DF2": -0.36, "vdW-DF2": -0.35}, {"member": "GaN(0001), with NH₂ on three in four of the top Ga atoms and NH₃ on the rest", "note": "1.0 per nm²; hydrogen-bonded; its class is unchecked against measurements", "r²SCAN+rVV10": -0.5, "rev-vdW-DF2": -0.43, "RPBE-D3": -0.42, "HSE06-D3": -0.47, "ωB97M-V": -0.52}, {"member": "θ-TaN(0001), with a full layer of NH in the places of the next N", "note": "1.1 per nm²; no bond to the surface; its class is unchecked against measurements", "r²SCAN+rVV10": -0.43, "rev-vdW-DF2": -0.35, "vdW-DF2": -0.35}], "agreement": {"margin": 0.05, "all methods": {"on_each_member's_sign": {"agree": 5, "disagree": 0}, "on_each_pair's_order": {"agree": 2, "disagree": 0, "too_close_to_tell": 8}}, "rev-vdW-DF2 against r²SCAN+rVV10": {"on_each_member's_sign": {"agree": 5, "disagree": 0}, "on_each_pair's_order": {"agree": 4, "disagree": 0, "too_close_to_tell": 6}, "mean_difference": 0.066, "mean_absolute_difference_as_percent_of_the_mean_size": 14.7, "mean_absolute_difference_in_changes_between_members_as_percent_of_their_mean_size": null}, "RPBE-D3 against r²SCAN+rVV10": {"on_each_member's_sign": {"agree": 3, "disagree": 0}, "on_each_pair's_order": {"agree": 0, "disagree": 0, "too_close_to_tell": 3}, "mean_difference": 0.0367, "mean_absolute_difference_as_percent_of_the_mean_size": 10.8, "mean_absolute_difference_in_changes_between_members_as_percent_of_their_mean_size": 111.1}, "HSE06-D3 against r²SCAN+rVV10": {"on_each_member's_sign": {"agree": 3, "disagree": 0}, "on_each_pair's_order": {"agree": 1, "disagree": 0, "too_close_to_tell": 2}, "mean_difference": 0.02, "mean_absolute_difference_as_percent_of_the_mean_size": 4.3, "mean_absolute_difference_in_changes_between_members_as_percent_of_their_mean_size": 33.3}, "ωB97M-V against r²SCAN+rVV10": {"on_each_member's_sign": {"agree": 3, "disagree": 0}, "on_each_pair's_order": {"agree": 2, "disagree": 0, "too_close_to_tell": 1}, "mean_difference": -0.01, "mean_absolute_difference_as_percent_of_the_mean_size": 2.2, "mean_absolute_difference_in_changes_between_members_as_percent_of_their_mean_size": 22.2}, "vdW-DF2 against r²SCAN+rVV10": {"on_each_member's_sign": {"agree": 2, "disagree": 0}, "on_each_pair's_order": {"agree": 0, "disagree": 0, "too_close_to_tell": 1}, "mean_difference": 0.08, "mean_absolute_difference_as_percent_of_the_mean_size": 18.6, "mean_absolute_difference_in_changes_between_members_as_percent_of_their_mean_size": null}}}]}